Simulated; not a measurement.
{"series": "Adsorption of compounds of Ru on fluorinated monoclinic HfO₂(-111), with 18.3 F per nm², beyond DFT", "what_changes": "the ligands", "about": "These values are gathered from the members' own records, and the series may have further members that aren't given here. A pair of members is compared in the methods that have both. The methods disagree on it if two put it in opposite orders, each by more than any stated margin, and it's otherwise too close to tell if one is within that margin. Signs are counted likewise. A percentage is null where the mean size is within the margin. Agreement between methods doesn't show that they're right.", "quantities": [{"quantity": "adsorption energy, in eV", "methods_and_checks": ["Plane-wave PAW DFT, with one adsorbate in a periodic slab's cell. A learned potential proposed the poses, r²SCAN+rVV10 relaxed the best, and the other functionals took its lowest structure, which they relaxed again on metals and left as it was elsewhere, so another form may be lower in them. Each value is for the lowest structure found in which the adsorbate stays whole, counted from the clean slab and the free adsorbate, and is negative for binding. A member that reacted in every start, or in effect in its lowest structure, is missing. Reactions weren't searched for and no barrier was calculated, so a member with no remark on a lower product may be only metastable too. Members can also differ in their cell, as each one's coverage shows, and unlike surfaces in their slab's thickness and in how fully they're ended. The methods beyond DFT are single points on r²SCAN+rVV10's structures. The RPA takes the whole slab and PBEsol's orbitals, and rSE adds renormalised single excitations. A CCSD(T)-corrected value is RPA+rSE's on the slab, or failing that r²SCAN+rVV10's, plus CCSD(T)'s difference from it on a capped cluster."], "members": [{"member": "RuO4", "note": "0.8 per nm²; O bonded to the surface's Hf at 2.33 Å, with 1 Hf–F bond of the slab opened; counted from a metastable form of the clean slab; in r²SCAN+rVV10 its class is unchecked against measurements; in RPA+rSE its class is unchecked against measurements", "RPA+rSE": -0.67, "RPA": -0.59, "r²SCAN+rVV10": -0.7, "rev-vdW-DF2": -0.44, "RPBE-D3": -0.37, "HSE06-D3": -0.75, "ωB97M-V": -0.68}, {"member": "RuCp2", "note": "0.8 per nm²; no bond to the surface; counted from a metastable form of the clean slab; in r²SCAN+rVV10 its class is unchecked against measurements; in RPA+rSE its class is unchecked against measurements", "RPA+rSE": -0.58, "RPA": -0.48, "r²SCAN+rVV10": -0.63, "rev-vdW-DF2": -0.45, "RPBE-D3": -0.46, "HSE06-D3": -0.68, "ωB97M-V": -0.67}], "agreement": {"margin": 0.05, "all methods": {"on_each_member's_sign": {"agree": 2, "disagree": 0}, "on_each_pair's_order": {"agree": 0, "disagree": 1}}, "RPA against RPA+rSE": {"on_each_member's_sign": {"agree": 2, "disagree": 0}, "on_each_pair's_order": {"agree": 1, "disagree": 0}, "mean_difference": 0.09, "mean_absolute_difference_as_percent_of_the_mean_size": 14.4, "mean_absolute_difference_in_changes_between_members_as_percent_of_their_mean_size": 22.2}, "r²SCAN+rVV10 against RPA+rSE": {"on_each_member's_sign": {"agree": 2, "disagree": 0}, "on_each_pair's_order": {"agree": 1, "disagree": 0}, "mean_difference": -0.04, "mean_absolute_difference_as_percent_of_the_mean_size": 6.4, "mean_absolute_difference_in_changes_between_members_as_percent_of_their_mean_size": 22.2}, "rev-vdW-DF2 against RPA+rSE": {"on_each_member's_sign": {"agree": 2, "disagree": 0}, "on_each_pair's_order": {"agree": 0, "disagree": 0, "too_close_to_tell": 1}, "mean_difference": 0.18, "mean_absolute_difference_as_percent_of_the_mean_size": 28.8, "mean_absolute_difference_in_changes_between_members_as_percent_of_their_mean_size": 111.1}, "RPBE-D3 against RPA+rSE": {"on_each_member's_sign": {"agree": 2, "disagree": 0}, "on_each_pair's_order": {"agree": 0, "disagree": 1}, "mean_difference": 0.21, "mean_absolute_difference_as_percent_of_the_mean_size": 33.6, "mean_absolute_difference_in_changes_between_members_as_percent_of_their_mean_size": 200.0}, "HSE06-D3 against RPA+rSE": {"on_each_member's_sign": {"agree": 2, "disagree": 0}, "on_each_pair's_order": {"agree": 1, "disagree": 0}, "mean_difference": -0.09, "mean_absolute_difference_as_percent_of_the_mean_size": 14.4, "mean_absolute_difference_in_changes_between_members_as_percent_of_their_mean_size": 22.2}, "ωB97M-V against RPA+rSE": {"on_each_member's_sign": {"agree": 2, "disagree": 0}, "on_each_pair's_order": {"agree": 0, "disagree": 0, "too_close_to_tell": 1}, "mean_difference": -0.05, "mean_absolute_difference_as_percent_of_the_mean_size": 8.0, "mean_absolute_difference_in_changes_between_members_as_percent_of_their_mean_size": 88.9}}}]}